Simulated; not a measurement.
{"formula": "Ba2GdCu5S6", "space_group": "C2/m", "property": "Bader charges", "method": {"name": "r²SCAN, with Bader's analysis of the density", "program": "our DFT code", "known_error": "In our tests on over 100 crystals, our DFT code's and VASP's mean charges of an element differed by 0.01 e in the median, and by about 0.3 e at most, in perchlorates, where our DFT code's match a calculation with all the electrons."}, "notes": ["Sites are numbered by element in the order of the structure's list, and are given only where an element's atoms differ by 0.05 e or more.", "A Bader charge is not an oxidation state: in a salt it's usually smaller, and in an alloy it also counts how the atoms share the space.", "Our own script averages the atoms' charges, and gives any maximum of the density on a bond between two like atoms of a non-metal or metalloid to those atoms.", "The remaining notes are on the crystal's structure and ground state.", "The gap in r²SCAN is typically 20 to 30% too narrow, by our tests.", "r²SCAN can choose the wrong magnetic order, or give one to a crystal that really has none."], "structure": {"cell": {"a": 13.79, "b": 4.035, "c": 10.208, "beta": 91.79}, "sites": [["Ba", "4i", 0.2604, 0, 0.7701], ["Gd", "2a", 0, 0, 0], ["Cu", "2d", 0, 0.5, 0.5], ["Cu", "4i", 0.1135, 0, 0.4725], ["Cu", "4i", 0.4691, 0, 0.2489], ["S", "4i", 0.0626, 0, 0.2576], ["S", "4i", 0.3498, 0, 0.4272], ["S", "4i", 0.3694, 0, 0.0601]], "relaxed_in": "r²SCAN", "starting_structure": "a guess, made by putting other elements into another crystal's structure, and relaxing or resizing it with learned potentials"}, "values": {"mean_charges_e": {"Ba": 1.47, "Gd": 1.88, "Cu": 0.41, "S": -1.15}, "charges_of_unlike_sites_e": {"Cu1": 0.34, "Cu2": 0.43, "Cu3": 0.44, "S1": -1.14, "S2": -1.01, "S3": -1.3}, "mean_basin_volumes_Å3": {"Ba": 25.5, "Gd": 16.3, "Cu": 13.2, "S": 25.1}}, "ground_state": {"method": "r²SCAN", "program": "our DFT code", "energy_above_hull_meV_per_atom": 3, "magnetic_order": "antiferromagnetic"}, "run_times": {"this_property": ["Our DFT code, r²SCAN single point with Bader charges (28 atoms, 90 k-points, spin-polarised): 61 s on 16 vCPUs (AMD EPYC)."]}}